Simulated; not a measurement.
{"subject": "Diffusion of the O interstitial, at charge -2, along the (10-14) twin boundary of Al2O3 (corundum)", "series": ["Interstitials diffusing along the (10-14) twin boundary of Al2O3 (corundum), in which the moving element or its charge changes", "Diffusion of the O interstitial, at charge -2, along grain boundaries of Al2O3 (corundum), in which the boundary changes"], "method": "Plane-wave PAW r²SCAN, at a cutoff of 540 eV, with no spin–orbit coupling, zero-point energy, tunnelling or entropy. The periodic cell has 240 sites and one defect, 8.5 Å from its images. Its size is fixed, as are the atoms at its second boundary, 15.6 Å away. The perfect crystal's cell has 270 sites, and meshes that are about as dense. A learned potential proposed the defect's forms and the hops between them, some of several atoms at once, within about 4.5 Å of the boundary. An optimiser of ours then relaxed on r²SCAN's forces the forms that might be lowest, and the forms and saddles of the lowest routes, aiming at 0.03 eV/Å, on 3 k-points and with a Gaussian smearing of 0.01 eV. Those runs had no spin. Hops in which atoms pass from site to site in a ring round the cell were left out. Each relaxed hop was traced from end to end, in steps that move no atom by more than about 0.7 Å, so a short one may have no points but its ends and its top. No frequencies were calculated. Each energy is a single point on 3 k-points, with a search for lower electronic states, extrapolated from a smearing of 0.01 eV. In the hybrids that search is the program's lighter one. The other methods are such single points on r²SCAN's deciding structures, on 3 k-points, scaled to their own volume of Al2O3: HSE06 (510 eV, lengths × 0.9986), DD-PBE0 (510 eV, lengths × 0.9956) and PBEsol (510 eV, lengths × 1.0026). Lengths, charges and moments are r²SCAN's. DD-PBE0 is a dielectric-dependent hybrid, whose share of exact exchange, 0.322, is one over r²SCAN's electronic permittivity of the host. The cell's charge is fixed, on a uniform background, with no correction for its images. Levels are means over the k-points, counted from the perfect crystal's valence edge. One with little share near the defect is the host's. The cell's charge bends the bands, and so shifts them by tenths of an eV or more. A route is a chain of hops that carries the defect on without end, at least partly along the named direction, and its migration barrier is its highest point over that defect's lowest form. Of the host's atoms only O was sent from site to site, so forms and routes with antisites weren't sought, though any that turned up count. They could raise or lower the barrier. The clean boundary has the crystal's composition, and a strongly bound defect may mean that a real one doesn't. Each migration barrier counts from the lowest state in its own cell, so where the boundary binds the mover it can have a higher one than the crystal and still carry more.", "known_errors": "In random cases with a gap, a second search, twice as hard and on another potential, changed the easiest direction's value by 0.14 eV on average (10% of the mean value), and by over 0.1 eV in 2 of 12, and the other direction's by 0.05 eV on average (3% of the mean value), and by over 0.1 eV in 1 of 10. In tests, mostly of metals' grain boundaries, a new search in a cell of about twice the area changed the easiest direction's value by 0.15 eV on average (8% of the mean value), and by over 0.1 eV in 7 of 12, and the other direction's by 0.13 eV on average (6% of the mean value), and by over 0.1 eV in 3 of 11. One ordered boundary or interface at 0 K isn't a real one, which is more disordered and has many routes.", "lab_check": "This sort missed its lab check, of migration barriers in oxides. The mean error of r²SCAN was 2.69 eV for 6 measured activation energies, none in HfO₂ (75% of their size, with all of ours too low). Differences between movers in one oxide were off by 2.33 eV, or 166% of their measured size. A measured one can include the cost of forming the defect, which a migration barrier doesn't.", "clean_boundary": {"method": "r²SCAN", "crystal": "corundum", "disorientation_deg": 94.29, "energy_J_m2": 1.953, "excess_volume_A": 0.11, "roomiest_hole_radius_A": 1.94, "roomiest_hole_radius_in_the_bulk_A": 1.93, "repeat_in_coincidence_cells": 1, "found_by": "A search of 707 trials on interatomic potentials, ranked by the learned PET-MAD, varied the grains' slide, the boundary's number of atoms and its repeat, at the crystal's composition. r²SCAN relaxed the lowest candidates, and this is the lowest of those that ended soundly, or the simplest that ties with it.", "electron's_potential_in_the_upper_grain_over_the_lower_eV": 0.24}, "gap_of_the_perfect_crystal_eV": {"r²SCAN": 7.15, "HSE06": 8.17, "DD-PBE0": 9.82, "PBEsol": 6.04}, "doubts": ["Some of these results are doubtful; see the notes after them."], "in_the_perfect_crystal": [{"defect": "the O interstitial", "searched": {"PET-MAD": {"starts": 76, "forms": 6, "paths": 110}, "r²SCAN": {"forms": 1, "paths": 5, "further_tops_looked_at": 3}}, "forms": [{"form": "A", "O_atom_farthest_off_a_site": {"neighbours_A": {"Al": [1.86, 1.87, 1.9, 1.95]}, "next_atom_beyond_those_A": 2.15, "Voronoi_volume_A3": 7.9, "from_the_nearest_O_site_A": 1.12, "Bader_charge_e": -1.72}, "host_atoms_well_off_their_sites": 2, "levels": {"r²SCAN": {"highest_filled": {"eV": 1.45, "share_near_the_defect": 0.79}, "lowest_empty": {"eV": 7.69, "share_near_the_defect": 0.07}}, "HSE06": {"highest_filled": {"eV": 1.4, "share_near_the_defect": 0.78}, "lowest_empty": {"eV": 8.71, "share_near_the_defect": 0.08}}}, "over_the_lowest_form_eV": {"r²SCAN": 0.0}}], "main_hops": [{"hop": 1, "between_forms": ["A", "A"], "atoms_that_move_A": [["O", 1.72], ["O", 1.65], ["O", 1.07], ["O", 1.05]], "O_at_the_top": {"neighbours_A": {"Al": [1.77, 1.8, 1.91], "O": [2.08, 2.18]}, "next_atom_beyond_those_A": 2.28, "Voronoi_volume_A3": 7.9, "Bader_charge_e": -1.71}, "levels": {"r²SCAN": {"highest_filled": {"eV": 2.6, "share_near_the_defect": 0.98}, "lowest_empty": {"eV": 7.7, "share_near_the_defect": 0.14}}, "HSE06": {"highest_filled": {"eV": 2.53, "share_near_the_defect": 0.98}, "lowest_empty": {"eV": 8.73, "share_near_the_defect": 0.15}}}, "top_over_its_two_ends_eV": {"r²SCAN": [0.52, 0.52]}, "top_over_the_lowest_form_eV": {"r²SCAN": 0.52}}], "lowest_route_in_any_direction": {"hops_in_a_repeat": 1, "repeat_A": 5.13, "highest_hop": 1, "migration_barrier_eV": {"r²SCAN": 0.52, "HSE06": 0.51, "DD-PBE0": 0.52, "PBEsol": 0.5}}}], "at_the_boundary": [{"defect": "the O interstitial", "searched": {"PET-MAD": {"starts": 207, "forms": 38, "paths": 198}, "r²SCAN": {"forms": 15, "paths": 13, "further_tops_looked_at": 80}}, "forms": [{"form": "A", "O_atom_farthest_off_a_site": {"height_A": 0.6, "neighbours_A": {"Al": [1.7, 1.77, 1.79]}, "next_atom_beyond_those_A": 2.25, "Voronoi_volume_A3": 8.2, "from_the_nearest_O_site_A": 1.76, "Bader_charge_e": -1.71}, "host_atoms_well_off_their_sites": 1, "levels": {"r²SCAN": {"highest_filled": {"eV": 2.42, "share_near_the_defect": 0.88}, "lowest_empty": {"eV": 6.4, "share_near_the_defect": 0.0}}, "HSE06": {"highest_filled": {"eV": 2.33, "share_near_the_defect": 0.88}, "lowest_empty": {"eV": 7.41, "share_near_the_defect": 0.0}}}, "over_the_lowest_form_eV": {"r²SCAN": 0.0}}, {"form": "B", "O_atom_farthest_off_a_site": {"height_A": 0.49, "neighbours_A": {"Al": [1.78, 1.83, 1.9, 1.99]}, "next_atom_beyond_those_A": 2.26, "Voronoi_volume_A3": 8.0, "from_the_nearest_O_site_A": 1.73, "Bader_charge_e": -1.73}, "host_atoms_well_off_their_sites": 1, "levels": {"r²SCAN": {"highest_filled": {"eV": 1.61, "share_near_the_defect": 0.83}, "lowest_empty": {"eV": 6.36, "share_near_the_defect": 0.0}}}, "over_the_lowest_form_eV": {"r²SCAN": 0.07}}, {"form": "C", "O_atom_farthest_off_a_site": {"height_A": 0.4, "neighbours_A": {"Al": [1.76, 1.78, 1.81]}, "next_atom_beyond_those_A": 2.29, "Voronoi_volume_A3": 8.4, "from_the_nearest_O_site_A": 1.77, "Bader_charge_e": -1.72}, "host_atoms_well_off_their_sites": 1, "levels": {"r²SCAN": {"highest_filled": {"eV": 2.31, "share_near_the_defect": 0.9}, "lowest_empty": {"eV": 6.4, "share_near_the_defect": 0.0}}}, "over_the_lowest_form_eV": {"r²SCAN": 0.08}}, {"form": "D", "O_atom_farthest_off_a_site": {"height_A": 1.19, "neighbours_A": {"Al": [1.84, 1.85, 1.89]}, "next_atom_beyond_those_A": 2.35, "Voronoi_volume_A3": 9.8, "from_the_nearest_O_site_A": 1.29, "Bader_charge_e": -1.71}, "host_atoms_well_off_their_sites": 7, "levels": {"r²SCAN": {"highest_filled": {"eV": 2.47, "share_near_the_defect": 0.14}, "lowest_empty": {"eV": 6.4, "share_near_the_defect": 0.0}}}, "over_the_lowest_form_eV": {"r²SCAN": 0.2}}, {"form": "E", "O_atom_farthest_off_a_site": {"height_A": 0.39, "neighbours_A": {"Al": [1.7, 1.76, 1.8]}, "next_atom_beyond_those_A": 2.29, "Voronoi_volume_A3": 8.0, "from_the_nearest_O_site_A": 1.82, "Bader_charge_e": -1.72}, "host_atoms_well_off_their_sites": 1, "levels": {"r²SCAN": {"highest_filled": {"eV": 2.24, "share_near_the_defect": 0.88}, "lowest_empty": {"eV": 6.36, "share_near_the_defect": 0.0}}}, "over_the_lowest_form_eV": {"r²SCAN": 0.41}}, {"form": "F", "O_atom_farthest_off_a_site": {"height_A": 0.21, "neighbours_A": {"Al": [1.71, 1.78, 1.82]}, "next_atom_beyond_those_A": 2.24, "Voronoi_volume_A3": 8.2, "from_the_nearest_O_site_A": 1.71, "Bader_charge_e": -1.72}, "host_atoms_well_off_their_sites": 2, "levels": {"r²SCAN": {"highest_filled": {"eV": 1.95, "share_near_the_defect": 0.88}, "lowest_empty": {"eV": 6.4, "share_near_the_defect": 0.0}}}, "over_the_lowest_form_eV": {"r²SCAN": 0.65}}, {"form": "G", "O_atom_farthest_off_a_site": {"height_A": 0.2, "neighbours_A": {"Al": [1.76, 1.77, 1.79]}, "next_atom_beyond_those_A": 2.25, "Voronoi_volume_A3": 9.2, "from_the_nearest_O_site_A": 1.38, "Bader_charge_e": -1.72}, "host_atoms_well_off_their_sites": 2, "levels": {"r²SCAN": {"highest_filled": {"eV": 2.39, "share_near_the_defect": 0.79}, "lowest_empty": {"eV": 6.38, "share_near_the_defect": 0.0}}}, "over_the_lowest_form_eV": {"r²SCAN": 0.96}}, {"form": "H", "O_atom_farthest_off_a_site": {"height_A": 1.02, "neighbours_A": {"Al": [1.8, 1.86, 1.89]}, "next_atom_beyond_those_A": 2.35, "Voronoi_volume_A3": 9.2, "from_the_nearest_O_site_A": 1.4, "Bader_charge_e": -1.71}, "host_atoms_well_off_their_sites": 2, "levels": {"r²SCAN": {"highest_filled": {"eV": 2.25, "share_near_the_defect": 0.38}, "lowest_empty": {"eV": 6.39, "share_near_the_defect": 0.0}}}, "over_the_lowest_form_eV": {"r²SCAN": 1.14}}], "main_hops": [{"hop": 1, "between_forms": ["F", "B"], "atoms_that_move_A": [["Al", 0.7]], "Al_at_the_top": {"height_A": 2.45, "neighbours_A": {"O": [1.8, 1.81, 1.82, 2.0, 2.2]}, "next_atom_beyond_those_A": 2.55, "Voronoi_volume_A3": 8.0, "Bader_charge_e": 2.59}, "levels": {"r²SCAN": {"highest_filled": {"eV": 1.95, "share_near_the_defect": 0.89}, "lowest_empty": {"eV": 6.4, "share_near_the_defect": 0.0}}}, "top": "Its higher end, as no barrier was found between the two.", "top_over_its_two_ends_eV": {"r²SCAN": [0.0, 0.59]}, "top_over_the_lowest_form_eV": {"r²SCAN": 0.65}}, {"hop": 2, "between_forms": ["F", "D"], "atoms_that_move_A": [["O", 1.2], ["O", 1.16], ["O", 1.16], ["O", 1.03], ["O", 0.87]], "O_at_the_top": {"height_A": 0.76, "neighbours_A": {"Al": [1.77, 1.79, 2.05]}, "next_atom_beyond_those_A": 2.38, "Voronoi_volume_A3": 10.0, "Bader_charge_e": -1.72}, "levels": {"r²SCAN": {"highest_filled": {"eV": 1.88, "share_near_the_defect": 0.95}, "lowest_empty": {"eV": 6.41, "share_near_the_defect": 0.0}}}, "top_over_its_two_ends_eV": {"r²SCAN": [0.52, 0.97]}, "top_over_the_lowest_form_eV": {"r²SCAN": 1.17}}, {"hop": 3, "between_forms": ["F", "B"], "atoms_that_move_A": [["O", 2.13], ["O", 1.93], ["O", 1.62]], "O_at_the_top": {"height_A": 1.24, "neighbours_A": {"Al": [1.78, 1.81, 1.97, 2.07]}, "next_atom_beyond_those_A": 2.26, "Voronoi_volume_A3": 8.2, "Bader_charge_e": -1.73}, "levels": {"r²SCAN": {"highest_filled": {"eV": 2.1, "share_near_the_defect": 0.9}, "lowest_empty": {"eV": 6.41, "share_near_the_defect": 0.0}}, "HSE06": {"highest_filled": {"eV": 2.01, "share_near_the_defect": 0.9}, "lowest_empty": {"eV": 7.4, "share_near_the_defect": 0.0}}}, "top_over_its_two_ends_eV": {"r²SCAN": [0.61, 1.2]}, "top_over_the_lowest_form_eV": {"r²SCAN": 1.26}}, {"hop": 4, "between_forms": ["G", "F"], "atoms_that_move_A": [["O", 1.25], ["O", 1.19], ["O", 1.04]], "O_at_the_top": {"height_A": 0.3, "neighbours_A": {"Al": [1.76, 1.81, 1.82]}, "next_atom_beyond_those_A": 2.31, "Voronoi_volume_A3": 9.6, "Bader_charge_e": -1.72}, "levels": {"r²SCAN": {"highest_filled": {"eV": 2.18, "share_near_the_defect": 0.97}, "lowest_empty": {"eV": 6.37, "share_near_the_defect": 0.0}}}, "top_over_its_two_ends_eV": {"r²SCAN": [0.31, 0.61]}, "top_over_the_lowest_form_eV": {"r²SCAN": 1.27}}, {"hop": 5, "between_forms": ["G", "D"], "atoms_that_move_A": [["O", 2.17], ["O", 1.1], ["O", 1.05], ["O", 0.89], ["O", 0.87]], "O_at_the_top": {"height_A": 1.62, "neighbours_A": {"Al": [1.85, 1.85]}, "next_atom_beyond_those_A": 2.1, "Voronoi_volume_A3": 9.9, "Bader_charge_e": -1.71}, "levels": {"r²SCAN": {"highest_filled": {"eV": 2.28, "share_near_the_defect": 0.97}, "lowest_empty": {"eV": 6.42, "share_near_the_defect": 0.0}}, "HSE06": {"highest_filled": {"eV": 2.18, "share_near_the_defect": 0.97}, "lowest_empty": {"eV": 7.42, "share_near_the_defect": 0.0}}}, "top_over_its_two_ends_eV": {"r²SCAN": [0.63, 1.39]}, "top_over_the_lowest_form_eV": {"r²SCAN": 1.59}}], "lowest_route_along_[-12-10]": {"highest_hop": 5, "migration_barrier_eV": {"r²SCAN": 1.59, "HSE06": 1.59, "DD-PBE0": 1.64, "PBEsol": 1.62}}, "lowest_route_along_[-2021]": {"hops_in_a_repeat": 4, "repeat_A": {"[-12-10]": 0.0, "[-2021]": 7.0}, "highest_hop": 3, "migration_barrier_eV": {"r²SCAN": 1.26, "HSE06": 1.26, "DD-PBE0": 1.29, "PBEsol": 1.12}}}], "result": {"in the perfect crystal": {"migration_barrier_eV": {"r²SCAN": 0.52, "HSE06": 0.51, "DD-PBE0": 0.52, "PBEsol": 0.5}}, "along [-12-10]": {"migration_barrier_eV": {"r²SCAN": 1.59, "HSE06": 1.59, "DD-PBE0": 1.64, "PBEsol": 1.62}}, "along [-2021]": {"migration_barrier_eV": {"r²SCAN": 1.26, "HSE06": 1.26, "DD-PBE0": 1.29, "PBEsol": 1.12}}, "easiest_direction_less_the_perfect_crystal_eV": {"r²SCAN": 0.74, "HSE06": 0.75, "DD-PBE0": 0.77, "PBEsol": 0.62}, "agreement": "The methods agree on the sign. In r²SCAN, HSE06, DD-PBE0 and PBEsol the migration barrier is higher along the boundary. They span 0.15 eV, or 19% of the largest. A charged cell gives no segregation energy, so this doesn't say whether the boundary carries more or less than the crystal. A barrier can be higher only because the defect is bound.", "log10_rates": {"about": "The common logarithm of (kT/h) exp(−E/kT), per second, with that migration barrier as E. The prefactor is assumed, and entropies and correlation are left out, so it may be off by a few powers of ten. It's for a defect that is already there.", "at_400_C": {"easiest direction": {"r²SCAN": 3.7, "HSE06": 3.7, "DD-PBE0": 3.5, "PBEsol": 4.8, "spread": 1.3}, "perfect crystal": {"r²SCAN": 9.3, "HSE06": 9.3, "DD-PBE0": 9.3, "PBEsol": 9.4, "spread": 0.1}}, "at_1000_C": {"easiest direction": {"r²SCAN": 8.4, "HSE06": 8.4, "DD-PBE0": 8.3, "PBEsol": 9.0, "spread": 0.7}, "perfect crystal": {"r²SCAN": 11.4, "HSE06": 11.4, "DD-PBE0": 11.4, "PBEsol": 11.4, "spread": 0.0}}}}, "structures": {"of": "the O interstitial, at the boundary, relaxed in r²SCAN", "cell_A": [[4.7595, 6.9977, 0.0], [-4.7595, 6.9977, 0.0], [0.0, -3.3364, 30.8349]], "boundary_at_z_A": 15.42, "symbols": "Al Al Al Al Al Al Al Al O O O O O O O O O O O O O O O O O O O O Al Al Al Al Al Al Al Al Al Al Al Al Al Al Al Al Al Al Al Al Al Al Al Al Al Al Al Al Al Al Al Al Al Al Al Al Al Al Al Al Al Al Al Al Al Al Al Al Al Al Al Al Al Al Al Al Al Al Al Al Al Al Al Al Al Al Al Al Al Al Al Al Al Al Al Al Al Al Al Al Al Al Al Al Al Al Al Al O O O O O O O O O O O O O O O O O O O O O O O O O O O O O O O O O O O O O O O O O O O O O O O O O O O O O O O O O O O O O O O O O O O O O O O O O O O O O O O O O O O O O O O O O O O O O O O O O O O O O O O O O O O O O O O O O O O O O O O O O O O O O", "lowest_form_A": [[3.57, 1.97, 0.23], [3.57, 5.47, 0.23], [1.02, 0.33, 30.48], [1.36, -3.17, 30.48], [3.57, 8.96, 0.23], [3.57, 12.46, 0.23], [1.02, 7.33, 30.48], [1.36, 3.83, 30.48], [2.9, 0.32, 0.64], [4.24, 3.82, 0.64], [2.08, 2.87, 1.11], [0.3, 6.37, 1.11], [1.92, 0.15, 28.7], [0.46, 3.65, 28.7], [2.64, -2.22, 29.34], [4.5, 1.28, 29.34], [1.94, 2.03, 30.24], [0.44, -1.47, 30.24], [2.9, 7.32, 0.64], [4.24, 10.82, 0.64], [2.08, 9.86, 1.11], [0.3, 13.36, 1.11], [1.92, 7.15, 28.7], [0.46, 10.65, 28.7], [2.64, 4.78, 29.34], [4.5, 8.28, 29.34], [1.94, 9.03, 30.24], [0.44, 5.53, 30.24], [3.59, 0.16, 2.31], [3.59, 3.66, 2.32], [1.2, 2.3, 2.7], [1.21, 5.8, 2.7], [1.24, 0.43, 4.8], [1.23, 3.93, 4.81], [3.61, 2.54, 5.28], [3.61, 6.03, 5.28], [3.64, 0.68, 7.36], [3.64, 4.18, 7.36], [1.25, -0.71, 7.81], [1.25, 2.81, 7.82], [1.29, 4.44, 9.91], [1.3, 0.95, 9.86], [3.66, -0.45, 10.36], [3.66, 3.05, 10.39], [3.65, 4.68, 12.51], [3.7, 1.17, 12.48], [1.27, -0.21, 12.79], [1.29, 3.34, 12.93], [1.36, 5.09, 15.14], [1.38, 1.4, 14.82], [3.83, 3.33, 15.59], [3.52, -0.22, 15.55], [3.53, 1.7, 17.67], [3.45, -1.85, 17.81], [1.0, -0.21, 17.6], [1.16, 3.11, 18.21], [1.09, 1.37, 20.24], [1.11, -1.97, 20.16], [3.49, 2.81, 20.72], [3.49, -0.69, 20.74], [3.51, 1.17, 22.8], [3.51, -2.33, 22.8], [1.13, 2.54, 23.27], [1.13, -0.96, 23.26], [1.16, 0.89, 25.34], [1.16, -2.6, 25.34], [3.54, 2.27, 25.82], [3.54, -1.23, 25.82], [3.57, -2.86, 27.91], [3.56, 0.64, 27.9], [1.17, 1.97, 28.36], [1.2, -1.53, 28.36], [3.59, 7.16, 2.31], [3.59, 10.66, 2.32], [1.2, 9.29, 2.7], [1.21, 12.79, 2.7], [1.24, 7.43, 4.8], [1.23, 10.92, 4.81], [3.61, 9.54, 5.28], [3.61, 13.03, 5.28], [3.64, 7.68, 7.35], [3.64, 11.18, 7.35], [1.25, 6.3, 7.82], [1.25, 9.79, 7.82], [1.28, 11.44, 9.9], [1.28, 7.94, 9.9], [3.67, 6.53, 10.35], [3.67, 10.08, 10.37], [3.67, 11.69, 12.51], [3.65, 8.2, 12.4], [1.31, 6.8, 12.9], [1.3, 10.34, 12.9], [1.29, 12.06, 15.01], [1.31, 8.52, 14.94], [3.88, 10.33, 15.54], [3.73, 7.0, 15.44], [3.49, 8.78, 17.77], [3.45, 5.24, 17.76], [1.1, 6.54, 18.18], [1.09, 10.08, 18.2], [1.11, 8.43, 20.25], [1.1, 4.93, 20.29], [3.48, 9.81, 20.75], [3.49, 6.31, 20.73], [3.52, 8.16, 22.81], [3.52, 4.66, 22.8], [1.13, 9.54, 23.26], [1.13, 6.04, 23.28], [1.16, 7.9, 25.34], [1.16, 4.39, 25.34], [3.54, 9.27, 25.82], [3.54, 5.77, 25.82], [3.57, 4.14, 27.9], [3.56, 7.64, 27.9], [1.17, 8.97, 28.36], [1.2, 5.47, 28.36], [4.31, 1.84, 2.05], [2.86, 5.34, 2.05], [0.5, 4.1, 3.0], [1.92, 0.6, 3.0], [4.53, -0.42, 3.75], [2.67, 3.08, 3.76], [0.49, 2.11, 4.54], [1.96, 5.61, 4.54], [2.89, 0.85, 5.51], [4.34, 4.35, 5.51], [0.32, -0.14, 6.29], [2.17, 3.36, 6.29], [4.36, 2.36, 7.08], [2.9, 5.86, 7.07], [0.54, 4.61, 8.03], [1.98, 1.11, 8.03], [4.58, 0.11, 8.83], [2.72, 3.62, 8.85], [2.01, -0.88, 9.58], [0.55, 2.62, 9.6], [4.39, 4.85, 10.57], [2.94, 1.36, 10.55], [0.36, 0.36, 11.3], [2.22, 3.88, 11.41], [4.39, 2.87, 12.16], [2.96, -0.63, 12.08], [0.57, 5.13, 13.13], [2.05, 1.64, 13.05], [2.76, 4.12, 14.08], [4.63, 0.61, 14.05], [2.13, -0.44, 14.38], [0.63, 3.04, 14.6], [2.95, 1.62, 15.72], [4.35, 5.16, 15.8], [2.19, -1.22, 16.62], [0.09, 2.72, 16.92], [2.82, 3.5, 17.37], [4.24, 0.0, 17.37], [1.86, 1.24, 18.38], [0.35, 4.78, 18.52], [4.39, 2.24, 19.24], [2.62, -1.27, 19.28], [0.37, -0.27, 20.15], [1.85, 3.22, 20.0], [4.23, 4.49, 21.02], [2.76, 1.0, 21.02], [0.2, 1.97, 21.82], [2.06, -1.52, 21.8], [2.78, 2.97, 22.58], [4.24, -0.52, 22.59], [1.87, 0.72, 23.57], [0.4, 4.22, 23.58], [4.44, 1.72, 24.33], [2.61, -1.79, 24.34], [0.42, -0.8, 25.13], [1.88, 2.7, 25.12], [4.28, 3.95, 26.12], [2.8, 0.46, 26.12], [0.25, 1.44, 26.86], [2.09, -2.06, 26.86], [2.81, 2.44, 27.67], [4.31, -1.06, 27.68], [4.31, 8.83, 2.05], [2.86, 12.33, 2.05], [0.5, 11.1, 3.0], [1.92, 7.6, 3.0], [4.53, 6.58, 3.75], [2.67, 10.08, 3.76], [0.49, 9.11, 4.54], [1.96, 12.61, 4.54], [2.89, 7.85, 5.51], [4.34, 11.35, 5.51], [0.32, 6.86, 6.29], [2.16, 10.35, 6.29], [4.36, 9.36, 7.07], [2.9, 12.86, 7.07], [0.53, 11.6, 8.04], [1.99, 8.11, 8.04], [4.57, 7.1, 8.81], [2.72, 10.61, 8.84], [2.0, 6.12, 9.6], [0.55, 9.62, 9.61], [4.4, 11.86, 10.56], [2.94, 8.37, 10.57], [0.37, 7.38, 11.39], [2.22, 10.89, 11.38], [4.39, 9.89, 12.13], [2.93, 6.35, 12.1], [0.55, 12.11, 13.09], [2.01, 8.64, 13.09], [2.77, 11.07, 14.03], [4.58, 7.57, 13.78], [2.07, 6.68, 14.58], [0.61, 10.17, 14.58], [2.91, 8.69, 15.74], [4.4, 12.14, 15.7], [1.99, 5.79, 16.76], [0.25, 9.4, 16.74], [2.69, 10.51, 17.48], [3.97, 7.01, 17.75], [1.82, 8.25, 18.46], [0.36, 11.77, 18.41], [4.41, 9.24, 19.33], [2.52, 5.69, 19.31], [0.37, 6.76, 20.04], [1.82, 10.25, 20.03], [4.24, 11.48, 21.06], [2.75, 7.99, 21.04], [0.2, 8.98, 21.79], [2.04, 5.47, 21.81], [2.78, 9.97, 22.59], [4.22, 6.46, 22.62], [1.87, 7.72, 23.57], [0.41, 11.22, 23.57], [4.44, 8.71, 24.34], [2.6, 5.2, 24.34], [0.42, 6.2, 25.12], [1.88, 9.7, 25.13], [4.28, 10.95, 26.13], [2.8, 7.45, 26.12], [0.25, 8.44, 26.86], [2.09, 4.94, 26.86], [2.81, 9.44, 27.67], [4.31, 5.94, 27.68], [0.57, 0.49, 16.02]], "top_of_the_easiest_route_A": [[3.57, 1.97, 0.23], [3.57, 5.47, 0.23], [1.02, 0.33, 30.48], [1.36, -3.17, 30.48], [3.57, 8.96, 0.23], [3.57, 12.46, 0.23], [1.02, 7.33, 30.48], [1.36, 3.83, 30.48], [2.9, 0.32, 0.64], [4.24, 3.82, 0.64], [2.08, 2.87, 1.11], [0.3, 6.37, 1.11], [1.92, 0.15, 28.7], [0.46, 3.65, 28.7], [2.64, -2.22, 29.34], [4.5, 1.28, 29.34], [1.94, 2.03, 30.24], [0.44, -1.47, 30.24], [2.9, 7.32, 0.64], [4.24, 10.82, 0.64], [2.08, 9.86, 1.11], [0.3, 13.36, 1.11], [1.92, 7.15, 28.7], [0.46, 10.65, 28.7], [2.64, 4.78, 29.34], [4.5, 8.28, 29.34], [1.94, 9.03, 30.24], [0.44, 5.53, 30.24], [3.55, 0.17, 2.33], [3.56, 3.67, 2.32], [1.17, 2.31, 2.72], [1.18, 5.81, 2.71], [1.16, 0.45, 4.82], [1.15, 3.95, 4.82], [3.54, 2.57, 5.3], [3.54, 6.07, 5.29], [3.51, 0.72, 7.36], [3.51, 4.22, 7.37], [1.13, -0.67, 7.82], [1.13, 2.86, 7.84], [1.12, 4.5, 9.93], [1.12, 0.99, 9.88], [3.51, -0.39, 10.34], [3.49, 3.1, 10.37], [3.43, 4.72, 12.52], [3.5, 1.22, 12.51], [1.05, -0.11, 12.91], [1.03, 3.32, 12.94], [1.29, 5.12, 15.11], [1.21, 1.66, 15.28], [3.76, 3.26, 15.61], [3.54, -0.23, 15.44], [3.68, 1.63, 17.7], [3.66, -1.81, 17.72], [1.26, -0.49, 18.17], [1.3, 3.01, 18.23], [1.25, 1.36, 20.27], [1.26, -2.13, 20.25], [3.64, 2.76, 20.73], [3.64, -0.74, 20.74], [3.62, 1.12, 22.81], [3.62, -2.38, 22.81], [1.24, 2.5, 23.28], [1.24, -1.0, 23.28], [1.21, 0.86, 25.35], [1.22, -2.63, 25.35], [3.6, 2.25, 25.83], [3.6, -1.25, 25.83], [3.58, -2.87, 27.92], [3.57, 0.63, 27.92], [1.18, 1.97, 28.37], [1.21, -1.53, 28.37], [3.55, 7.17, 2.33], [3.56, 10.67, 2.32], [1.17, 9.31, 2.72], [1.18, 12.8, 2.72], [1.16, 7.45, 4.82], [1.15, 10.95, 4.82], [3.54, 9.57, 5.3], [3.54, 13.06, 5.3], [3.51, 7.72, 7.36], [3.51, 11.22, 7.39], [1.13, 6.34, 7.82], [1.13, 9.85, 7.85], [1.13, 11.5, 9.95], [1.12, 7.99, 9.91], [3.51, 6.57, 10.36], [3.53, 10.2, 10.45], [3.32, 11.98, 12.78], [3.42, 8.27, 12.32], [1.09, 6.86, 12.92], [0.98, 10.34, 12.94], [1.25, 12.3, 15.26], [1.38, 8.74, 14.98], [3.73, 10.31, 15.7], [3.63, 6.93, 15.24], [3.69, 8.58, 17.75], [3.64, 5.18, 17.67], [1.28, 6.49, 18.16], [1.3, 10.0, 18.16], [1.26, 8.37, 20.25], [1.25, 4.88, 20.27], [3.64, 9.76, 20.74], [3.64, 6.25, 20.72], [3.62, 8.11, 22.81], [3.61, 4.62, 22.81], [1.24, 9.5, 23.28], [1.24, 6.0, 23.28], [1.21, 7.86, 25.35], [1.22, 4.36, 25.35], [3.6, 9.25, 25.83], [3.6, 5.75, 25.83], [3.58, 4.13, 27.92], [3.57, 7.63, 27.92], [1.18, 8.96, 28.37], [1.21, 5.46, 28.37], [4.29, 1.84, 2.04], [2.83, 5.34, 2.04], [0.46, 4.12, 2.99], [1.88, 0.62, 2.99], [4.48, -0.4, 3.76], [2.62, 3.1, 3.76], [0.43, 2.13, 4.54], [1.9, 5.63, 4.54], [2.81, 0.88, 5.51], [4.25, 4.38, 5.5], [0.22, -0.12, 6.29], [2.07, 3.39, 6.3], [4.25, 2.4, 7.08], [2.79, 5.9, 7.06], [0.41, 4.65, 8.02], [1.85, 1.16, 8.02], [4.44, 0.17, 8.82], [2.58, 3.67, 8.85], [1.85, -0.84, 9.57], [0.39, 2.68, 9.61], [4.22, 4.89, 10.58], [2.76, 1.44, 10.53], [0.19, 0.4, 11.31], [2.0, 3.9, 11.45], [4.16, 2.92, 12.1], [2.72, -0.49, 11.98], [0.33, 5.14, 13.2], [1.86, 1.61, 13.26], [2.56, 4.15, 14.16], [4.44, 0.49, 13.98], [0.64, 0.06, 15.51], [0.37, 3.07, 14.6], [2.91, 1.52, 15.86], [4.37, 4.93, 15.93], [2.26, -1.13, 16.76], [0.37, 2.41, 16.84], [2.93, 3.42, 17.43], [4.41, -0.03, 17.44], [2.03, 1.18, 18.48], [0.51, 4.69, 18.5], [4.57, 2.18, 19.26], [2.73, -1.31, 19.27], [0.56, -0.34, 20.1], [1.99, 3.18, 20.04], [4.36, 4.43, 21.03], [2.9, 0.94, 21.04], [0.33, 1.93, 21.81], [2.17, -1.58, 21.81], [2.89, 2.93, 22.59], [4.35, -0.57, 22.59], [1.96, 0.68, 23.57], [0.5, 4.18, 23.57], [4.53, 1.68, 24.34], [2.69, -1.82, 24.34], [0.49, -0.82, 25.12], [1.95, 2.68, 25.12], [4.33, 3.93, 26.12], [2.85, 0.44, 26.12], [0.29, 1.43, 26.86], [2.13, -2.07, 26.86], [2.83, 2.43, 27.67], [4.33, -1.06, 27.67], [4.28, 8.84, 2.04], [2.83, 12.34, 2.04], [0.46, 11.11, 2.99], [1.88, 7.62, 2.99], [4.48, 6.6, 3.76], [2.61, 10.1, 3.76], [0.43, 9.13, 4.54], [1.9, 12.63, 4.54], [2.81, 7.88, 5.51], [4.25, 11.37, 5.5], [0.22, 6.89, 6.29], [2.07, 10.39, 6.31], [4.24, 9.4, 7.08], [2.79, 12.9, 7.07], [0.4, 11.64, 8.04], [1.86, 8.16, 8.04], [4.42, 7.15, 8.82], [2.58, 10.67, 8.88], [1.86, 6.17, 9.59], [0.41, 9.68, 9.63], [4.24, 11.94, 10.53], [2.76, 8.45, 10.57], [0.19, 7.44, 11.38], [2.04, 11.0, 11.54], [4.19, 9.93, 12.16], [2.68, 6.36, 12.07], [0.34, 12.14, 13.2], [1.84, 8.69, 13.09], [2.32, 10.73, 14.62], [4.24, 7.56, 13.66], [1.9, 6.73, 14.59], [0.11, 9.84, 14.38], [2.99, 8.53, 15.9], [4.4, 12.09, 15.87], [2.14, 5.77, 16.74], [0.41, 9.37, 16.71], [2.95, 10.46, 17.47], [4.32, 6.91, 17.72], [2.01, 8.19, 18.48], [0.54, 11.67, 18.47], [4.57, 9.18, 19.3], [2.69, 5.66, 19.28], [0.52, 6.69, 20.04], [2.0, 10.18, 20.04], [4.37, 11.44, 21.04], [2.9, 7.93, 21.03], [0.33, 8.93, 21.79], [2.16, 5.43, 21.81], [2.89, 9.92, 22.58], [4.34, 6.42, 22.59], [1.96, 7.68, 23.57], [0.5, 11.18, 23.57], [4.52, 8.68, 24.34], [2.69, 5.18, 24.34], [0.49, 6.18, 25.12], [1.95, 9.67, 25.12], [4.33, 10.93, 26.12], [2.85, 7.43, 26.12], [0.29, 8.43, 26.86], [2.13, 4.92, 26.86], [2.83, 9.43, 27.67], [4.33, 5.93, 27.67], [2.45, -0.94, 14.18]]}, "notes_on_the_results": {"doubts": ["For the O interstitial, at the boundary: at its highest point along [-12-10] the two sides have sheared by 0.5 Å, which one defect couldn't do to a wide boundary, so that barrier may depend on the cell's width.", "For the O interstitial, at the boundary: the two grains differ in potential, which draws its charge to one side, and which a real boundary's space charge would partly screen."]}, "run_times": ["search for forms and paths on the learned potential PET-MAD (241 atoms): 6,511 s on 16 vCPUs (AMD EPYC).", "r²SCAN relaxations of forms, paths and saddles in the DFT code, 152 runs (241 to 271 atoms): 120 to 15,048 s each on 8 vCPUs (AMD EPYC, AMD EPYC 9755, Intel Xeon).", "search for forms and paths on the learned potential PET-MAD, 20 runs (241 to 271 atoms): 2 to 10,660 s each on 8 vCPUs (AMD EPYC, Intel Xeon).", "r²SCAN single point, with a search for lower electronic states, in the DFT code, 16 runs (240 to 271 atoms): 257 to 1,227 s each on 8 vCPUs (AMD EPYC, Intel Xeon).", "HSE06 stresses of the perfect crystal, for its lattice, in the DFT code (10 atoms): 20 s on 16 vCPUs (AMD EPYC).", "HSE06 single point, with a search for lower electronic states, in the DFT code, 3 runs (241 atoms): 1,008 to 1,631 s each on 32 vCPUs (AMD EPYC 9755, Intel Xeon).", "r²SCAN electronic permittivity of the perfect crystal (10 atoms): 19 s on 16 vCPUs (AMD EPYC).", "DD-PBE0 stresses of the perfect crystal, for its lattice, in the DFT code (10 atoms): 20 s on 16 vCPUs (AMD EPYC).", "DD-PBE0 single point, with a search for lower electronic states, in the DFT code, 3 runs (241 atoms): 1,744 to 2,744 s each on 32 vCPUs (Intel Xeon).", "PBEsol stresses of the perfect crystal, for its lattice, in the DFT code (10 atoms): 5 s on 16 vCPUs (AMD EPYC).", "PBEsol single point, with a search for lower electronic states, in the DFT code, 7 runs (240 to 271 atoms): 216 to 749 s each on 8 vCPUs (AMD EPYC, Intel Xeon).", "HSE06 single point, with a search for lower electronic states, in the DFT code, 2 runs (240 to 270 atoms): 27 to 28 s each on one H200.", "DD-PBE0 single point, with a search for lower electronic states, in the DFT code, 2 runs (240 to 270 atoms): 36 to 42 s each on one H200.", "r²SCAN band edges of the perfect crystal (10 atoms): 4 s on 16 vCPUs (AMD EPYC).", "HSE06 band edges of the perfect crystal (10 atoms): 11 s on 16 vCPUs (AMD EPYC).", "DD-PBE0 band edges of the perfect crystal (10 atoms): 11 s on 16 vCPUs (AMD EPYC).", "PBEsol band edges of the perfect crystal (10 atoms): 4 s on 16 vCPUs (AMD EPYC).", "HSE06 single point, with a search for lower electronic states, in the DFT code, 2 runs (271 atoms): 30 to 38 s each on one H100.", "DD-PBE0 single point, with a search for lower electronic states, in the DFT code, 2 runs (271 atoms): 39 to 42 s each on one H100."]}